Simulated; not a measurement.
{"film": "amorphous In–Ga–Zn oxide (In:Ga:Zn = 4:1:1)", "defect": "an oxygen vacancy", "series": "Oxygen vacancies in amorphous In–Ga–Zn oxide (In:Ga:Zn = 4:1:1), from site to site", "method": "Plane-wave PAW DFT in our DFT code, at the one k-point (¼, ¼, ¼) and at the film's own fixed lattice. r²SCAN found the structures, with the middle of a smooth cutoff at 330 eV in the searches and then at 540 eV. HSE06, DD-PBE0 and HISS are single points at those structures, at 510 eV. DD-PBE0 has 1/ε∞ = 0.257 of exact exchange, by the film's calculated ε∞, and HISS is a double range-separated hybrid. An even number of electrons was relaxed without spin, and then tested for a lower magnetic state in r²SCAN, but in the hybrids only at saddles with a narrow gap. \"HSE06, relaxed\" is no single point, but has each structure converged again in HSE06. At each charge DFT relaxed starting structures about the site, and for a full shell that stayed there a learned potential proposed more. The lowest form at the site was taken, which needn't be the lowest in the cell. Where hops were searched, it then settled, step by step, into any lower minimum that it reaches with its electrons kept, either over less than 0.2 eV or, if that minimum is no hop away, by a way no higher than its lowest hop. Values are for the settled form unless they say otherwise. A vacancy lies at that O site of the perfect film which is left over when all O are matched to those by the least movement, so it can move while trapped electrons stay on some of the same metals. An ionised one often settles at another site, and its main level then includes that move. Annealing, which wasn't done, would let an ionised one find lower sites and the glass close up further about it, and so raise its levels. A hop moves an O or H by over 1.5 Å to another site, or changes what an H is bonded to. It keeps any trapped electrons at every minimum and saddle on its way, and in r²SCAN has a barrier back of at least 0.15 eV. Its barrier is r²SCAN's highest saddle over the start, with no zero-point energy or correction for images. Where it has several, those within 0.1 eV of that one were tested too, and some lower ones, as where its prefactor is large. Its rate adds the waiting time over any of them that lengthens the wait by a quarter or more in some method. An untested one may still be the slowest. A rate is along that one way, and counts no time in any minimum but the start. A hop's end may fall further. A single hop may be undone, so these aren't the activation energies of diffusion. Climbing-image nudged elastic bands (NEBs) ran towards the likeliest neighbouring minima. A saddle was sought at each hump, and any that converged was relaxed down both sides, until saddles, or NEBs with no hump, joined the two ends, or a few rounds had run. The lowest hops found are given, with each sort of end in turn. Rates are from harmonic transition-state theory with quantum modes and no thermal expansion, times Skodje and Truhlar's tunnelling factor for a parabolic barrier. A prefactor is one saddle's rate divided by exp(−barrier/kT), so it includes the zero-point energy, which the barrier leaves out. Every method's rate has r²SCAN's prefactor, in which any other mode within 15 cm⁻¹ of zero counts as 15. The modes are the whole cell's, at the lower cutoff. Structures and charges are r²SCAN's. In, Ga and Zn count as bonded to O within 2.65, 2.35 and 2.5 Å, and to H within 2.45, 2.2 and 2.25. A bond to O is broken or made if it passes that by 0.15 Å on both sides. Coordinates are in Å from the O, the vacant site, the H or the middle of two H.", "film's_making": "The film is modelled by 7 cubic, periodic and stoichiometric cells of 174 atoms, with no surface and no hydrogen of their own. A learned potential cooled each from a melt, at 10 K/ps from 1,900 to 700 K, at no pressure. 1 more of this film's cells was dropped for beginning to crystallise. r²SCAN relaxed the cells to zero pressure, though a cube keeps a shear stress of about 1 GPa, and aged them: it put a vacancy (neutral, and +2) or a proton at each O, or a hydride beside each metal atom, relaxed, undid that and relaxed again, and kept any form that was over 0.04 eV lower with no O–O or metal–metal bond. A wider search can still find lower ones. A sputtered or ALD film isn't made so, and its structure may differ.", "known_errors": "At 34 sites r²SCAN's search was repeated with twice the effort and another seed. Of their 50 lowest barriers, 37 stayed within 0.05 eV. The rest moved by a median of 24%, and three several-fold, mostly as the defect began in another form. At the full cutoff and with opposite finite differences, 12 hops' r²SCAN prefactors moved by 0.08 of a decade (root mean square; 20%), but the harmonic approximation itself wasn't tested. Converged again in cells eight times as large, in r²SCAN at the lower cutoff, 61 barriers moved by 0.10 eV (root mean square; 12% of their mean), and most where the defect rearranges the film widely. Nine more had saddles whose filled level lay over r²SCAN's conduction edge or within 0.3 eV of it, and at least four of those ionised. Even with their electrons kept at the defect, the nine fell by 25% on average (17% in HSE06 at those structures), and two by over 75%. At the same structures, 31 r²SCAN barriers differed in VASP by 0.05 eV (root mean square; 6%). Against the RPA at the same structures, 36 barriers of defects with H were on average 12% lower in r²SCAN, and 7 to 8% in HSE06 and DD-PBE0, while HISS's scattered by 12%. For 24 of bare vacancies, the root mean square difference was 5% in HSE06 and DD-PBE0, 10% in r²SCAN and 14% in HISS. ", "lab_check": "We found no measured barrier or rate that is known to be this defect's, so these values are unchecked. Models of films' anneals and transistors' drift that were built on like calculations have missed their tests against measurements.", "cell": {"atoms": "In48 Ga12 Zn12 O102", "side_Å": 13.16, "film's_density_g/cm³": 6.37}, "site": "cell 1, site 140 (InGa2), an O that was chosen at random, apart from its cell's others", "charges": [{"charge": "+2", "start": {"vacant_O_site_in_the_perfect_film,_which_isn't_the_chosen_one": {"its_metals_(and_how_many_O_each_has)": "Ga at 1.85 Å (4 O), In at 2.15 Å (6 O), In at 2.20 Å (5 O), In at 2.54 Å (6 O)", "Bader_charge_e": -1.31, "electron's_potential_energy_over_the_mean_at_O_eV": -0.24}}, "search": "20 relaxations at neighbouring places, 51 NEBs and 49 saddles", "hops": [{"hop": "the vacancy moves", "saddles_on_the_way": 1, "film's_change": {"furthest_move": "O by 2.00 Å", "move_over_0.5_Å": "6 O, 2 Ga, 1 Zn and 2 In", "bonds_broken": "5 In–O, 2 Ga–O and 2 Zn–O", "bonds_made": "5 In–O, 3 Ga–O and 2 Zn–O"}, "saddle": {"its_unstable_mode_moves_most": "O", "moving_O's_metals": "Zn at 1.90 Å (4 O), In at 2.10 Å (5 O), Zn at 2.31 Å (6 O), In at 2.60 Å (6 O)", "atoms_within_3.5_Å_of_the_moving_O_xyz": "O 0.00 0.00 0.00; Zn -0.99 0.75 -1.43; In -0.68 -1.33 1.48; Zn 0.71 -1.72 -1.37; In 0.68 1.56 1.96; O -1.27 0.43 2.49; O -0.73 -0.76 -2.70; O -0.34 -2.90 0.15; O 2.04 0.02 2.24; O 0.65 1.69 -2.49; O 1.15 2.97 0.51; In 2.58 1.01 -2.05; O 2.04 -0.93 -2.64", "imaginary_wavenumber_cm⁻¹": 83}, "end": {"metals_about_the_emptied_site": "In3Zn"}, "end_over_the_start_eV": {"r²SCAN": 0.78, "HSE06": 0.66, "DD-PBE0": 0.65, "HISS": 0.48, "HSE06, relaxed": 0.69}, "barrier_eV": {"r²SCAN": 0.96, "HSE06": 0.91, "DD-PBE0": 0.91, "HISS": 0.88, "HSE06, relaxed": 0.95}, "barrier's_range_across_methods": {"eV": 0.09, "percent_of_their_mean": 9}, "zero-point_change_eV": 0.02, "rates": {"100 °C": {"prefactor_THz": 1.1, "log10_of_the_rate_per_second": {"r²SCAN": -1.0, "HSE06": -0.3, "DD-PBE0": -0.3, "HISS": 0.2, "HSE06, relaxed": -0.9}, "range_in_decades": 1.2}, "250 °C": {"prefactor_THz": 1.2, "log10_of_the_rate_per_second": {"r²SCAN": 2.8, "HSE06": 3.3, "DD-PBE0": 3.3, "HISS": 3.7, "HSE06, relaxed": 2.9}, "range_in_decades": 0.8}, "400 °C": {"prefactor_THz": 1.3, "log10_of_the_rate_per_second": {"r²SCAN": 4.9, "HSE06": 5.3, "DD-PBE0": 5.3, "HISS": 5.6, "HSE06, relaxed": 5.0}, "range_in_decades": 0.6}}}, {"hop": "the vacancy moves", "saddles_on_the_way": 7, "at_the_highest": "a rearrangement on the way", "film's_change": {"furthest_move": "O by 1.80 Å", "move_over_0.5_Å": "10 O, 4 In, 1 Zn and 1 Ga", "bonds_broken": "7 In–O and 3 Zn–O", "bonds_made": "8 In–O, 1 Ga–O and 2 Zn–O"}, "saddle": {"its_unstable_mode_moves_most": "Ga", "moving_O's_metals": "In at 1.99 Å (4 O), Zn at 2.00 Å (5 O), Zn at 2.07 Å (5 O)", "atoms_within_3.5_Å_of_the_moving_O_xyz": "O 0.00 0.00 0.00; In -0.73 1.31 1.31; Zn 1.24 0.50 -1.48; Zn -1.34 -0.48 -1.51; Ga 2.08 -1.05 1.34; O 2.68 -0.27 -0.17; O 0.47 -0.98 -2.63; O 0.61 -2.76 -0.40; O -2.51 -1.52 -0.23; O -0.47 1.63 -2.52; In -1.18 -3.00 0.61; O -1.97 0.29 2.66; O -0.94 3.19 0.46", "imaginary_wavenumber_cm⁻¹": 103}, "end": {"metals_about_the_emptied_site": "InZn3"}, "end_over_the_start_eV": {"r²SCAN": -0.34, "HSE06": -0.61, "DD-PBE0": -0.63, "HISS": -1.04, "HSE06, relaxed": -0.59}, "barrier_eV": {"r²SCAN": 1.04, "HSE06": 0.82, "DD-PBE0": 0.82, "HISS": 0.65, "HSE06, relaxed": 0.86}, "barrier's_range_across_methods": {"eV": 0.39, "percent_of_their_mean": 46}, "zero-point_change_eV": 0.06, "other_saddles_that_slow_it": [{"over_r²SCAN's_highest_eV": {"r²SCAN": -0.01, "HSE06": -0.01, "DD-PBE0": 0.0, "HISS": 0.01}, "imaginary_wavenumber_cm⁻¹": 100, "zero-point_change_eV": 0.07, "prefactor_THz": {"100 °C": 0.097, "250 °C": 0.14, "400 °C": 0.16}}], "rates": {"100 °C": {"prefactor_THz": 0.026, "log10_of_the_rate_per_second": {"r²SCAN": -3.6, "HSE06": -0.8, "DD-PBE0": -0.8, "HISS": 1.5, "HSE06, relaxed": -1.4}, "range_in_decades": 5.2}, "250 °C": {"prefactor_THz": 0.034, "log10_of_the_rate_per_second": {"r²SCAN": 0.5, "HSE06": 2.5, "DD-PBE0": 2.5, "HISS": 4.2, "HSE06, relaxed": 2.1}, "range_in_decades": 3.7}, "400 °C": {"prefactor_THz": 0.038, "log10_of_the_rate_per_second": {"r²SCAN": 2.8, "HSE06": 4.3, "DD-PBE0": 4.3, "HISS": 5.6, "HSE06, relaxed": 4.0}, "range_in_decades": 2.9}}, "notes": ["Its rates count the other saddle given too, while the barrier and the prefactor beside them are those of r²SCAN's highest alone. A height over it is from single points at both saddles, as the search left them, with spin tested only at a narrow gap. Relaxed HSE06 takes HSE06's."]}, {"hop": "the vacancy moves", "saddles_on_the_way": 4, "at_the_highest": "a rearrangement on the way", "film's_change": {"furthest_move": "O by 1.51 Å", "move_over_0.5_Å": "13 O, 7 In, 3 Ga and 3 Zn", "bonds_broken": "9 In–O, 3 Ga–O and 4 Zn–O", "bonds_made": "10 In–O, 5 Ga–O and 3 Zn–O"}, "saddle": {"its_unstable_mode_moves_most": "Ga", "moving_O's_metals": "In at 2.15 Å (5 O), In at 2.16 Å (6 O), In at 2.17 Å (5 O)", "atoms_within_3.5_Å_of_the_moving_O_xyz": "O 0.00 0.00 0.00; In 0.95 1.06 -1.61; In 0.96 -1.46 1.27; In -1.42 -1.44 -0.78; Ga -0.71 2.24 0.98; O -0.57 2.42 -0.90; O -1.45 -1.56 2.02; O -0.11 -3.04 0.18; O 2.89 -1.33 0.26; O 0.88 -0.25 3.06; O -2.75 0.00 -1.67; O 2.02 -0.50 -2.68; O 2.82 1.73 -0.95; O -0.85 -1.97 -2.71; O 0.90 3.08 1.36", "imaginary_wavenumber_cm⁻¹": 83}, "end": {"metals_about_the_emptied_site": "InGa2"}, "end_over_the_start_eV": {"r²SCAN": 0.89, "HSE06": 0.83, "DD-PBE0": 0.85, "HISS": 0.81, "HSE06, relaxed": 0.86}, "barrier_eV": {"r²SCAN": 1.08, "HSE06": 1.15, "DD-PBE0": 1.17, "HISS": 1.31}, "barrier's_range_across_methods": {"eV": 0.23, "percent_of_their_mean": 19}, "zero-point_change_eV": -0.02, "rates": {"100 °C": {"prefactor_THz": 18.0, "log10_of_the_rate_per_second": {"r²SCAN": -1.4, "HSE06": -2.2, "DD-PBE0": -2.5, "HISS": -4.5}, "range_in_decades": 3.1}, "250 °C": {"prefactor_THz": 18.0, "log10_of_the_rate_per_second": {"r²SCAN": 2.8, "HSE06": 2.2, "DD-PBE0": 2.0, "HISS": 0.6}, "range_in_decades": 2.2}, "400 °C": {"prefactor_THz": 18.0, "log10_of_the_rate_per_second": {"r²SCAN": 5.2, "HSE06": 4.7, "DD-PBE0": 4.5, "HISS": 3.4}, "range_in_decades": 1.7}}, "notes": ["At the saddle, relaxing in HSE06 led to another structure, with a move of 0.5 Å, so that has no value."]}]}, {"charge": "0", "start": {"vacant_O_site_in_the_perfect_film": {"its_metals_(and_how_many_O_each_has)": "Ga at 1.85 Å (4 O), Ga at 1.87 Å (5 O), In at 2.13 Å (6 O)", "Bader_charge_e": -1.32, "electron's_potential_energy_over_the_mean_at_O_eV": -0.22}, "trapped_electrons": {"of_the_highest_filled_level": "Ga with 3 O has 20% (and gains 0.62 e), In with 4 O has 17% (and gains 0.52 e)", "closest_of_those_metals": "Ga–In at 2.66 Å, against 3.54 in the perfect film"}}, "search": "13 relaxations at neighbouring places, 17 NEBs and 18 saddles", "ionising": "It can give electrons to the conduction band. In r²SCAN the lowest such way found has its top 0.28 eV over the start. That is only an upper bound, and has no rate, since the band lies well over its true edge at this k-point. That way is lower than any hop that was found at this charge, so in r²SCAN it would probably ionise first.", "hops": [{"hop": "the vacancy moves", "saddles_on_the_way": 2, "at_the_highest": "a rearrangement on the way", "film's_change": {"furthest_move": "O by 2.59 Å", "move_over_0.5_Å": "3 O, 1 Zn and 2 Ga", "bonds_broken": "5 In–O and 1 Zn–O", "bonds_made": "4 In–O, 1 Ga–O and 1 Zn–O"}, "saddle": {"its_unstable_mode_moves_most": "O", "moving_O's_metals": "Ga at 1.83 Å (5 O), Ga at 1.87 Å (3 O)", "atoms_within_3.5_Å_of_the_moving_O_xyz": "O 0.00 0.00 0.00; Ga 0.30 1.75 0.43; Ga 0.37 -1.27 -1.32; O -1.30 -2.07 -1.01; In -2.51 -1.12 0.56; In 2.73 -0.32 0.92; O -1.62 2.43 -0.13; O 1.45 -0.54 2.57; O 2.35 1.76 0.94; O 0.84 2.80 -1.03; O 0.88 -0.39 -2.95; O -0.14 2.25 2.21; In -2.32 1.45 -1.81; O -1.21 -2.60 1.65", "imaginary_wavenumber_cm⁻¹": 135}, "end": {"trapped_electrons": {"of_the_highest_filled_level": "Ga with 3 O has 25% (and gains 0.71 e), In with 5 O has 13% (and gains 0.38 e)", "closest_of_those_metals": "Ga–In at 2.79 Å, against 3.47 in the perfect film"}, "metals_about_the_emptied_site": "In2GaZn"}, "end_over_the_start_eV": {"r²SCAN": 0.02, "HSE06": 0.12, "DD-PBE0": 0.13, "HISS": 0.28, "HSE06, relaxed": 0.13}, "barrier_eV": {"r²SCAN": 0.98, "HSE06": 1.08, "DD-PBE0": 1.11, "HISS": 1.28, "HSE06, relaxed": 1.08}, "barrier's_range_across_methods": {"eV": 0.3, "percent_of_their_mean": 27}, "zero-point_change_eV": -0.02, "rates": {"100 °C": {"prefactor_THz": 19.0, "log10_of_the_rate_per_second": {"HSE06": -1.3, "DD-PBE0": -1.7, "HISS": -4.0, "HSE06, relaxed": -1.3}, "range_in_decades": 2.8}, "250 °C": {"prefactor_THz": 19.0, "log10_of_the_rate_per_second": {"HSE06": 2.9, "DD-PBE0": 2.6, "HISS": 0.9, "HSE06, relaxed": 2.9}, "range_in_decades": 2.0}, "400 °C": {"prefactor_THz": 19.0, "log10_of_the_rate_per_second": {"HSE06": 5.2, "DD-PBE0": 5.0, "HISS": 3.7, "HSE06, relaxed": 5.2}, "range_in_decades": 1.5}}, "notes": ["At the saddle, in r²SCAN, the highest filled level lies over the conduction edge or within 0.3 eV of it, so in a larger cell the band may take its electrons.", "At the end, in r²SCAN, the highest filled level lies over the conduction edge or within 0.3 eV of it, so in a larger cell the band may take its electrons."]}], "notes": ["Its first way out only rearranged the O about it, while its electrons stayed on the same two metals. The search went on past such minima, and counted them as its own site."]}], "note_on_the_runs": "A run of rough relaxations has up to four, with the time of all and the steps of the longest.", "run_times": ["rough r²SCAN relaxations of a search, in our DFT code, 10 runs (173 atoms): 60 to 606 s each on 8 vCPUs (AMD EPYC).", "rough r²SCAN bands, with their saddles and descents, in our DFT code, 67 runs (173 atoms): 92 to 2,071 s each on 8 vCPUs (AMD EPYC).", "r²SCAN saddle search and single point, in our DFT code, 5 runs (173 atoms): 352 to 704 s each on 8 vCPUs (AMD EPYC, Intel Xeon).", "single points in HSE06, DD-PBE0, HISS, with the search for lower states, in our DFT code, 6 runs (173 atoms): 42 to 54 s each on one H200.", "HSE06 saddle search and single point, in our DFT code, 3 runs (173 atoms): 31 to 50 s each on one H200.", "r²SCAN relaxation and single point, in our DFT code, 4 runs (173 atoms): 277 to 642 s each on 8 vCPUs (AMD EPYC, Intel Xeon).", "HSE06 relaxation and single point, in our DFT code, 2 runs (173 atoms): 22 to 25 s each on one H200.", "the whole cell's rough r²SCAN force constants, by finite differences, in our DFT code, 5 runs (173 atoms): 206 to 263 s each on one H200.", "HSE06 relaxation and single point, in our DFT code, 2 runs (173 atoms): 23 to 24 s each on one H100.", "rough r²SCAN bands, with their saddles and descents, in our DFT code (173 atoms): 71 s on one H100.", "single points in HSE06, DD-PBE0, HISS, with the search for lower states, in our DFT code, 2 runs (173 atoms): 117 to 124 s each on one H100.", "HSE06 saddle search and single point, in our DFT code (173 atoms): 42 s on one H100.", "the whole cell's rough r²SCAN force constants, by finite differences, in our DFT code, 3 runs (173 atoms): 202 to 228 s each on one H100.", "single points in r²SCAN, HSE06, DD-PBE0, HISS, with the search for lower states, in our DFT code, 3 runs (173 atoms): 42 to 44 s each on one H100."]}